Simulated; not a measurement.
{"property": "ideal shear strength", "host": "NiGe", "host_structure": "MnP-type", "load": "shear on (0 1 0) along [0 0 1]", "series": ["Ideal strengths of MnP-type NiGe", "The ideal strength of MnP-type crystals in shear on (0 1 0) along [0 0 1]"], "definition": "The crystal's (0 1 0) planes, whose normal is z, are sheared evenly towards [0 0 1], which is x, with its atoms and the other five stresses relaxed. The ideal strength is the first peak of the true stress against the engineering strain, along a path that keeps the cell's periodicity and the symmetry that the load leaves. It is an upper bound for a crystal with no defects, and real ones usually fail far below it.", "method": "r²SCAN, PBEsol and RPBE each relaxed the crystal and followed its own path, in VASP 6.6.1 (a patched build), in a cell of 8 atoms with 864 k-points and Methfessel–Paxton smearing of 0.2 eV. All values are from plane waves to 600 eV and the PAW datasets Ni_sv_GW and Ge_d_GW. Stresses were corrected for the basis's Pulay stress. An optimiser of ours relaxed whatever the load's symmetry leaves free, until what was left should change the stress by about 1% or 0.02 GPa, though a point, even the peak, can be some 6% high where the crystal is about to give way. The highest point was then nudged, within that symmetry, and relaxed again more tightly. A fall of under 2% or 0.12 GPa isn't counted as a peak. The peak is the highest calculated point, so its strain can be off by half a step, and its stress can be about 2% low. The runs had no spin, and at the highest stress a start from parallel moments found no lower state. r²SCAN's path was tested near its highest stress, and further back if it was unstable there. The test took the phonons by finite displacements (Phonopy), at the 2 wavevectors of a supercell of 16 atoms with 216 k-points, and long waves in every direction from the elastic constants under that stress. It misses instabilities at other wavevectors, and any that has healed by that strain. Wavevectors are in the conventional cell's reciprocal vectors. There is no spin–orbit coupling, zero-point motion or temperature.", "known_errors": "On the cases calculated so far, the main method missed its check against published measurements, most of them taken from abstracts or at second hand: a crystal's lowest limit in shear differed from the stress at an indenter's first pop-in by 38% (1.9 GPa) at the median of 22 crystals, and was the higher in 12, and the order was right in 83% of the pairs whose measurements differ by over 30%. In a sample of cases, a finer k-mesh with less smearing moved most peaks by under 1%, but several metals' by up to 7%. Where a curve pauses, the mesh can also decide whether that pause counts as the first peak, and so change the value severalfold. Single points in a second code, our DFT code, on the same structures gave most peak stresses within 2%, and all over 1 GPa within 6%. A metal's first slope is less certain than its peak. ", "peak_stress_GPa": {"r2SCAN": 5.14, "PBEsol": 5.72, "RPBE": 4.57}, "agreement": "The methods span 1.15 GPa, or 22% of their mean size.", "strain_at_the_peak_percent": {"r2SCAN": 8.8, "PBEsol": 10.5, "RPBE": 10.5}, "how_the_path_ends": {"r2SCAN, PBEsol and RPBE": "The stress passes through a smooth peak."}, "earlier_instability": "In r²SCAN no tested phonon or long wave is clearly unstable at a strain of 8.8%, where the stress is 100% of its highest.", "peak_stress_over_modulus_under_this_load_r2SCAN": 0.062, "unstrained_crystal": {"space_group": "Pnma (62)", "conventional_cell_to_which_the_indices_refer": {"r2SCAN": {"a_ang": 5.311, "b_ang": 3.453, "c_ang": 5.795}, "PBEsol": {"a_ang": 5.313, "b_ang": 3.452, "c_ang": 5.728}, "RPBE": {"a_ang": 5.435, "b_ang": 3.527, "c_ang": 5.887}}, "modulus_under_this_load_from_the_elastic_constants_r2SCAN_GPa": 82, "the_same_from_a_parabola_through_the_path's_first_three_points_r2SCAN_GPa": 85, "structure_r2SCAN": {"cell_ang": [[0.0, 5.311, 0.0], [0.0, 0.0, 3.453], [5.795, 0.0, 0.0]], "atoms_ang": ["Ni 1.113 0.028 0.863", "Ni 4.010 2.627 2.590", "Ni 4.682 5.282 2.590", "Ni 1.785 2.684 0.863", "Ge 3.397 1.010 0.863", "Ge 0.500 1.646 2.590", "Ge 2.397 4.301 2.590", "Ge 5.295 3.665 0.863"]}}, "path_r2SCAN": {"columns": ["strain_percent", "stress_GPa", "energy_meV_per_atom", "volume_change_percent", "strain_along_z_percent", "the_Ni–Ni_bond_that_stretches_most_ang"], "rows": ["0.0 | 0.0 | 0.0 | 0.0 | 0.0 | 2.817", "1.4 | 1.15 | 0.7 | 0.0 | 0.0 | 2.842", "3.5 | 2.74 | 4.1 | 0.1 | 0.2 | 2.892", "7.0 | 4.62 | 14.8 | 0.5 | 0.9 | 3.006", "8.8 | 5.14 | 21.7 | 0.7 | 1.1 | 3.078", "9.2 | 5.14 | 23.5 | 0.8 | 1.2 | 3.105", "9.6 | 4.99 | 25.2 | 1.0 | 1.2 | 3.145", "10.5 | 4.91 | 28.5 | 1.1 | 1.3 | 3.199"]}, "tests_of_stability_r2SCAN": {"columns": ["strain_percent", "lowest_phonon", "stiffness_of_the_softest_long_wave_GPa"], "rows": ["8.8 | 2.84 THz at Γ | 7.4"]}, "path_PBEsol_strain_percent_and_stress_GPa": "0.0 0.0; 1.4 1.19; 3.5 2.85; 7.0 4.99; 8.8 5.54; 10.5 5.72; 12.2 5.5; 14.0 4.1", "path_RPBE_strain_percent_and_stress_GPa": "0.0 0.0; 1.4 0.96; 3.5 2.3; 7.0 3.98; 8.8 4.39; 10.5 4.57; 11.0 4.55; 11.4 4.55; 11.8 4.49; 12.2 4.33; 14.0 3.44", "at_the_highest_stress_r2SCAN": {"space_group": "P2_1/c (14)", "stresses_xx_yy_zz_yz_xz_xy_GPa_tension_positive": [-0.01, -0.01, -0.02, 0.0, 5.14, 0.0], "bonds_in_the_cell_with_their_lengths_unstrained_and_here_ang": ["2 Ni–Ni: 2.82 to 3.08", "4 Ni–Ge: 2.39 to 2.42", "4 Ni–Ge: 2.44 to 2.47", "4 Ni–Ge: 2.32 to 2.33", "4 Ni–Ge: 2.49 to 2.48", "4 Ni–Ge: 2.39 to 2.38", "4 Ni–Ge: 2.44 to 2.41", "2 Ni–Ni: 2.82 to 2.76", "4 Ni–Ni: 2.74 to 2.68"], "structure": {"cell_ang": [[0.0, 5.224, 0.0], [0.302, 0.0, 3.493], [5.866, 0.0, 0.0]], "atoms_ang": ["Ni 1.243 0.026 0.906", "Ni 4.328 2.587 2.653", "Ni 4.925 5.199 2.586", "Ni 1.841 2.638 0.840", "Ge 3.520 1.020 0.921", "Ge 0.738 1.592 2.667", "Ge 2.648 4.204 2.572", "Ge 5.430 3.632 0.826"]}}, "run_times": ["r²SCAN relaxation of the crystal, in VASP (8 atoms): 1,805 s on 32 vCPUs (AMD EPYC).", "r²SCAN relaxations along the path, in VASP, 5 runs (8 atoms): 1,445 to 2,073 s each on 32 vCPUs (AMD EPYC, Intel Xeon).", "r²SCAN single point at the peak, and a trial of moments, in VASP (8 atoms): 819 s on 32 vCPUs (AMD EPYC).", "r²SCAN phonons and stiffness of the unstrained crystal, in VASP (32 atoms): 21,262 s on 32 vCPUs (Intel Xeon).", "r²SCAN phonons and stiffness of the strained crystal, in VASP (16 atoms): 20,658 s on 32 vCPUs (AMD EPYC).", "PBEsol relaxation of the crystal, in VASP (8 atoms): 539 s on 32 vCPUs (AMD EPYC).", "PBEsol relaxations along the path, in VASP, 2 runs (8 atoms): 1,174 to 1,471 s each on 32 vCPUs (AMD EPYC).", "RPBE relaxation of the crystal, in VASP (8 atoms): 363 s on 32 vCPUs (AMD EPYC).", "RPBE relaxations along the path, in VASP, 4 runs (8 atoms): 1,329 to 1,571 s each on 32 vCPUs (AMD EPYC)."]}